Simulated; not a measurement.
{"formula": "MgMnCr4Se8", "space_group": "F-43m", "property": "Bader charges", "method": {"name": "r²SCAN, with Bader's analysis of the density", "program": "our DFT code", "known_error": "In our tests on over 100 crystals, our DFT code's and VASP's mean charges of an element differed by 0.01 e in the median, and by about 0.3 e at most, in perchlorates, where our DFT code's match a calculation with all the electrons."}, "notes": ["Sites are numbered by element in the order of the structure's list, and are given only where an element's atoms differ by 0.05 e or more.", "A Bader charge is not an oxidation state: in a salt it's usually smaller, and in an alloy it also counts how the atoms share the space.", "Our own script averages the atoms' charges, and gives any maximum of the density on a bond between two like atoms of a non-metal or metalloid to those atoms.", "The remaining notes are on the crystal's structure and ground state.", "r²SCAN can choose the wrong magnetic order, or give one to a crystal that really has none."], "caution": "The crystal's structure or ground state is in some doubt; see the notes after the results.", "values": {"mean_charges_e": {"Mg": 1.65, "Mn": 1.15, "Cr": 1.29, "Se": -0.99}, "charges_of_unlike_sites_e": {"Se1": -0.93, "Se2": -1.06}, "mean_basin_volumes_Å3": {"Mg": 6.8, "Mn": 15.6, "Cr": 10.9, "Se": 29.9}}, "structure": {"cell": {"a": 10.688}, "sites": [["Mg", "4a", 0, 0, 0], ["Mn", "4c", 0.25, 0.25, 0.25], ["Cr", "16e", 0.6253, 0.6253, 0.6253], ["Se", "16e", 0.3859, 0.3859, 0.3859], ["Se", "16e", 0.8628, 0.8628, 0.8628]], "relaxed_in": "r²SCAN", "starting_structure": "a guess, made by putting other elements into another crystal's structure, and relaxing or resizing it with learned potentials"}, "ground_state": {"method": "r²SCAN", "program": "our DFT code", "energy_above_hull_meV_per_atom": 0, "magnetic_order": "ferromagnetic"}, "notes_on_the_results": {"notes": ["The remaining notes are on the crystal's structure and ground state.", "The gap depends on the magnetic order: on the k-points of the final runs in r²SCAN, an order with opposed spins at +14.4 meV per Mn or Cr atom has a gap about 0.4 eV wider than the given order's.", "Without a U, the gap in r²SCAN of a compound with moments on an open d shell can be several times too narrow."]}, "run_times": {"this_property": ["Our DFT code, r²SCAN single point with Bader charges (14 atoms, 128 k-points, spin-polarised): 88 s on 4 vCPUs (AMD EPYC)."]}}